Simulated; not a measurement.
{"material": "Pm-3m Sc₃InN(111) on R-3m Ge₄As₂Te₇(0001)", "family": "metals on semiconductors and insulators", "design": {"substrate": "Ge4As2Te7", "film": "Sc3InN", "fit": 1}, "method": "One abrupt interface between two stoichiometric slabs in vacuum, at 0 K, with the film strained to the substrate. Indices are on the axes of each space group's standard setting. Each crystal was relaxed beforehand in r²SCAN+rVV10 in VASP. The learned potential PET-MAD ranked its faces and endings, and with D3 chose the arrangement, and but for magnetic metals and some other magnets set the film's thinning and inner displacements and each slab's far face, which DFT holds as they are. r²SCAN+rVV10 in our DFT code (PAW, 480 eV, dipole correction) relaxed up to 6 Å on each side of the interface, and the same atoms of each slab alone, for up to three pairs of endings. The values are those of the pair with the highest work of separation less the cost of its two cuts, which is the potential's less what the bare slabs gain in DFT. Band edges are those of the unstrained bulk crystals in HSE06, plus any spin–orbit shift, lined up by the atoms' potentials in each slab's middle, and followed to the interface along any field there. The spin–orbit shifts of Ge₄As₂Te₇ are HSE06's own, on that build. They're how far the whole zone's edges move, against the mean potential, when the coupling is turned on.", "check_against_measurements": {"summary": "The barriers were compared with published measurements on 249 pairs, whatever face was measured and with a pair's two barriers related by its measured gap, and were 0.45 eV off for electrons and 0.53 for holes (root mean square), with the largest misses on wide gaps. Their differences between two substrates under one metal beat predicting none, though for electrons only narrowly without the gaps of over 5 eV, but those between two metals on one substrate didn't: they were 0.44 eV off against 0.38, though 70% of those measured at 0.2 eV or more had the right sign. The works were compared with those of 62 pairs, mostly from liquid drops on ceramics or glass and then raised by 28% (the median by which the solid metals' calculated surface energies exceed their liquids' measured surface tensions), and were 0.76 J/m² too high on average, most of all on nitrides, SiC and diamond, and their differences were worse than predicting none (1.04 against 0.54 J/m²). The dipole is unchecked. Where two metals' barriers were calculated to differ by 0.65 eV or more, the measured difference was typically a third of that, so a ranking of metals is the calculation's, and may not hold in real contacts. The 25 electron barriers that were calculated at 0.6 eV or less, with 1.5 eV or more for holes, were 0.5 eV too low on average. About a fifth of the library was added after this comparison: most of its magnets, ordered alloys and semimetals, every crystal of over 24 atoms, and those with Pr, Nd or a noble gas. Eleven electron barriers with those metals, seven of them Cr's, were then 0.77 eV off, or 0.43 without Cr on BN, which was 2.2 eV too low. Three more were stopped unfinished.", "properties": {"electron barrier": {"bar": "missed, with an error in a change of substrate of 0.63 eV, against a bar of 0.40 and 1.31 for predicting no change", "least_change_taken_as_resolved": "0.65 eV"}, "hole barrier": {"bar": "missed, with an error in a change of substrate of 0.80 eV, against a bar of 0.40 and 1.71 for predicting no change", "least_change_taken_as_resolved": "0.8 eV"}}, "failed": {"a barrier's change between two metals on one substrate": "an error of 0.44 eV, against a bar of 0.40 and 0.38 for predicting no change", "work of separation": "an error in a change of 1.04 J/m², against a bar of 0.45 and 0.54 for predicting no change"}}, "known_limit": "Against measurements of liquid metals on crystals with a gap, this method's works of separation did worse than predicting no change. They are those of ideal, clean faces, and can be many times the measured ones, above all on diamond, SiC and nitrides. Our DFT code often warns that a k-mesh, which is shifted off Γ, lacks the crystal's symmetry. For 107 bulk crystals with that warning, the HSE06 gaps were within 0.1 eV of VASP's. Its effect on the slabs is untested.", "warnings": ["Nothing tests how far the two crystals would react in time, or whether this interface could be grown. Other faces, endings or oxygen contents can give very different values."], "caution": "Some of these results are doubtful; see the notes after them.", "substrate": {"formula": "Ge4As2Te7", "space_group": "R-3m", "lattice_lengths_A": [4.142, 4.142, 70.963], "face": "(0001)", "cells_in_the_ending": 1, "outer_planes_before_relaxing": "Te, As at 1.5 Å", "on_the_relaxed_bare_face": "each element's outermost atom lies at a depth of 0.0 Å for Te, 1.5 Å for As and 5.0 Å for Ge", "hse06_gap_eV": 0.12, "r2scan_rvv10_gap_without_spin_orbit_coupling_eV": 0.11, "spin_orbit_coupling_included": true, "bare_ionisation_energy_eV": 4.47, "bare_electron_affinity_eV": 4.35}, "film": {"formula": "Sc3InN", "space_group": "Pm-3m", "lattice_lengths_A": [4.453, 4.453, 4.453], "face": "(111)", "cells_in_the_ending": 1, "outer_planes_before_relaxing": "Sc₃In, N at 1.3 Å, Sc₃In at 2.6 Å", "on_the_relaxed_bare_face": "each element's outermost atom lies at a depth of 0.0 Å for Sc, 0.0 Å for In and 1.4 Å for N", "note": "The lattice lengths are the unstrained crystal's, and the bare levels the strained film's.", "bare_work_function_eV": 4.04}, "fit": "3 cells of Sc₃InN(111) on 7 of Ge₄As₂Te₇(0001), with [11-2] along [41-50], in 104.0 Å² and 166 atoms; the film is strained by +0.5% and +0.5% in the plane and −0.1% along its normal", "values": {"electron_barrier_eV": -0.06, "hole_barrier_eV": 0.18, "work_of_separation_J_per_m2": 1.36, "shortest_distance_across_A": 2.76, "interface_dipole_eV": -0.25}, "standard_errors": {"electron_barrier_eV": 0.2, "hole_barrier_eV": 0.2, "interface_dipole_eV": 0.2}, "definitions": {"electron_barrier_eV": "The substrate's conduction edge less the Fermi level.", "hole_barrier_eV": "The Fermi level less the substrate's valence edge.", "work_of_separation_J_per_m2": "The energy to part the interface into two relaxed slabs, with the film still strained.", "shortest_distance_across_A": "The shortest distance between an atom of the substrate and one of the film.", "interface_dipole_eV": "How far joining raises the film's levels against the substrate's, from where a common vacuum level puts them.", "standard_errors": "Rough allowances for tied endings, a field in a slab, charge in r²SCAN's bands or a semimetal's gap on the k-mesh. They aren't statistical, and leave out the method's own error."}, "search": ["the learned potential PET-MAD, with D3's dispersion, relaxed 32 placings of 2 pairs of endings, and has a work of separation of 1.62 J/m² for this one", "Ge₄As₂Te₇ ends, before relaxing and in one cell of its face, in Te, As at 1.5 Å", "Sc₃InN ends, before relaxing and in one cell of its face, in Sc₃In, N at 1.3 Å, Sc₃In at 2.6 Å"], "other_endings": ["in the same DFT with Sc₃InN ending in N, Sc₃In at 1.3 Å, N at 2.6 Å, which ranks 0.45 J/m² behind: electron barrier −0.07 eV, hole barrier 0.19 eV, dipole +0.21 eV and work of separation 0.94 J/m², with a bare work function of 4.49 eV for Sc₃InN and N–Te nearest across (its joined cell's furthest atom, of N, moved 0.56 Å; less sure, for charge in r²SCAN's own bands and a negative barrier)"], "bonding": "shortest distance across 2.76 Å (Sc–Te, the film's atom first); contacts within 1.17 times their covalent radii and 0.7 Å of both atoms' shortest: Sc–Te 16.3 per nm² at 2.76–3.55 Å, In–Te 2.9 per nm² at 2.92–2.95 Å", "structure": {"cell_A": [[-2.071, 10.762, 0.0], [-8.285, -7.175, 0.0], [0.0, 0.0, 48.0]], "symbols": "Te As Te Ge Te Ge Te Ge Te Ge Te As Te Te As Te Ge Te Ge Te Ge Te Ge Te As Te Te As Te Ge Te Ge Te Ge Te Ge Te As Te Te As Te Ge Te Ge Te Ge Te Ge Te As Te Te As Te Ge Te Ge Te Ge Te Ge Te As Te Te As Te Ge Te Ge Te Ge Te Ge Te As Te Te As Te Ge Te Ge Te Ge Te Ge Te As Te N Sc Sc Sc In N Sc Sc Sc In N Sc Sc Sc In N Sc Sc Sc In N Sc Sc Sc In N Sc Sc Sc In N Sc Sc Sc In N Sc Sc Sc In N Sc Sc Sc In N Sc Sc Sc In N Sc Sc Sc In N Sc Sc Sc In N Sc Sc Sc In N Sc Sc Sc In N Sc Sc Sc In", "substrate_atoms": 91, "positions_from_the_learned_potential_A": [[-4.14, 7.18, 6.86], [-6.21, -1.2, 8.39], [-4.14, -2.39, 10.23], [-6.21, -3.59, 11.89], [-6.21, -1.2, 13.69], [-4.14, -2.39, 15.4], [-6.21, -3.59, 17.16], [-6.21, -1.2, 18.92], [-4.14, -2.39, 20.63], [-4.14, -0.0, 22.43], [-6.15, -1.17, 24.22], [-4.12, -2.33, 25.83], [-8.36, -0.18, 27.51], [-4.14, 0.0, 6.86], [-8.28, 2.39, 8.39], [-6.21, 1.2, 10.23], [-8.28, 0.0, 11.89], [-8.28, 2.39, 13.69], [-6.21, 1.2, 15.4], [-8.28, 0.0, 17.16], [-8.28, 2.39, 18.92], [-6.21, 1.2, 20.63], [-6.21, 3.59, 22.43], [-8.3, 2.32, 24.22], [-6.22, 1.18, 25.79], [-0.03, 0.04, 27.65], [-10.35, 3.59, 6.86], [-4.14, 2.39, 8.39], [-2.07, 1.2, 10.23], [-4.14, 0.0, 11.89], [-4.14, 2.39, 13.69], [-2.07, 1.2, 15.4], [-4.14, 0.0, 17.16], [-4.14, 2.39, 18.92], [-2.07, 1.2, 20.63], [-2.07, 3.59, 22.43], [-4.19, 2.43, 24.21], [-1.96, 1.18, 25.92], [-6.36, 3.8, 27.57], [-2.07, 3.59, 6.86], [-6.21, 5.98, 8.39], [-4.14, 4.78, 10.23], [-6.21, 3.59, 11.89], [-6.21, 5.98, 13.69], [-4.14, 4.78, 15.4], [-6.21, 3.59, 17.16], [-6.21, 5.98, 18.92], [-4.14, 4.78, 20.63], [-4.14, 7.17, 22.43], [-6.21, 5.98, 24.21], [-4.23, 4.78, 25.81], [-6.29, -3.65, 27.64], [-6.21, 3.59, 6.86], [-8.28, -4.78, 8.39], [-8.28, 4.78, 10.23], [-10.36, 3.59, 11.89], [-8.28, -4.78, 13.69], [-8.28, 4.78, 15.4], [0.0, 0.0, 17.16], [-8.28, -4.78, 18.92], [-8.28, 4.78, 20.63], [-6.21, -3.59, 22.43], [-8.3, -4.79, 24.07], [-8.36, 4.87, 25.91], [-1.98, 3.62, 27.72], [-6.21, -3.59, 6.86], [-2.07, 5.98, 8.39], [-8.28, -2.39, 10.23], [-2.07, 3.59, 11.89], [-2.07, 5.98, 13.69], [-8.28, -2.39, 15.4], [-2.07, 3.59, 17.16], [-2.07, 5.98, 18.92], [-8.28, -2.39, 20.63], [-8.28, -0.0, 22.43], [-2.09, 5.97, 24.21], [-8.35, -2.5, 25.92], [-4.14, 7.14, 27.72], [-8.28, 0.0, 6.86], [-2.07, -1.2, 8.39], [-2.07, 8.37, 10.23], [-4.14, 7.17, 11.89], [-2.07, -1.2, 13.69], [-2.07, 8.37, 15.4], [-4.14, 7.17, 17.16], [-2.07, -1.2, 18.92], [-2.07, 8.37, 20.63], [-0.0, -0.0, 22.43], [-2.07, -1.2, 24.23], [-2.03, 8.3, 25.84], [-3.9, -0.01, 27.56], [-3.45, 3.48, 41.14], [-4.16, -1.33, 40.36], [-0.99, -0.71, 40.35], [-3.11, 1.72, 40.36], [-8.28, -4.89, 40.15], [-2.75, -0.11, 38.96], [-1.37, 1.09, 37.72], [-4.48, 0.49, 37.72], [-8.62, -3.09, 37.72], [-3.44, 3.48, 37.64], [-8.28, -4.89, 36.4], [-6.9, -3.69, 35.13], [-1.72, 2.89, 35.13], [-7.93, -6.68, 35.13], [-2.76, -0.1, 35.13], [-3.45, 3.49, 33.87], [-4.08, -1.31, 32.62], [-1.03, -0.66, 32.55], [-3.06, 1.69, 32.62], [-8.27, -4.89, 32.49], [-2.74, -0.08, 31.29], [-1.49, 1.22, 29.89], [-4.48, 0.53, 30.2], [-8.42, -3.06, 29.91], [-3.57, 3.48, 30.22], [-5.52, -2.5, 41.14], [-8.3, 3.45, 40.36], [-5.13, 4.07, 40.35], [-5.18, -4.26, 40.36], [-4.13, 7.07, 40.15], [-6.9, 4.67, 38.96], [-5.52, 5.87, 37.72], [-6.55, -5.49, 37.72], [-2.41, -1.9, 37.72], [-5.52, -2.5, 37.64], [-4.14, 7.07, 36.4], [-2.76, 8.27, 35.13], [-3.79, -3.09, 35.13], [-3.79, 5.28, 35.13], [-6.9, 4.68, 35.13], [-5.51, -2.5, 33.86], [-8.3, 3.51, 32.6], [-5.19, 4.13, 32.61], [-5.19, -4.3, 32.54], [-4.13, 7.07, 32.47], [-6.92, 4.68, 31.27], [-5.62, 5.82, 29.89], [-6.56, -5.63, 29.83], [-2.38, -1.74, 29.89], [-5.43, -2.41, 30.21], [-9.66, 2.28, 41.14], [-2.09, 4.65, 40.36], [-7.2, -1.91, 40.35], [-9.32, 0.53, 40.36], [-6.2, 1.09, 40.15], [-8.97, -1.31, 38.96], [-7.59, -0.1, 37.72], [-2.41, 6.47, 37.72], [-6.55, 2.88, 37.72], [-9.66, 2.28, 37.64], [-6.21, 1.09, 36.4], [-4.83, 2.29, 35.13], [-7.93, 1.69, 35.13], [-5.86, -0.7, 35.13], [-8.97, -1.3, 35.13], [-9.66, 2.28, 33.86], [-2.05, 4.66, 32.53], [-7.26, -1.91, 32.62], [-9.36, 0.46, 32.59], [-6.21, 1.09, 32.63], [-8.96, -1.33, 31.26], [-7.56, -0.13, 30.17], [-2.28, 6.36, 29.82], [-6.61, 2.87, 30.16], [-9.63, 2.2, 30.2]], "relaxed_positions_A": [[-4.14, 7.18, 6.86], [-6.21, -1.2, 8.39], [-4.14, -2.39, 10.23], [-6.21, -3.59, 11.89], [-6.21, -1.2, 13.69], [-4.14, -2.39, 15.4], [-6.21, -3.59, 17.16], [-6.21, -1.2, 18.92], [-4.14, -2.39, 20.63], [-4.14, 0.0, 22.43], [-6.17, -1.17, 24.19], [-4.09, -2.35, 25.73], [-8.48, -0.25, 27.54], [-4.14, 0.0, 6.86], [-8.28, 2.39, 8.39], [-6.21, 1.2, 10.23], [-8.28, 0.0, 11.89], [-8.28, 2.39, 13.69], [-6.21, 1.2, 15.4], [-8.28, 0.0, 17.16], [-8.28, 2.39, 18.92], [-6.21, 1.2, 20.63], [-6.21, 3.59, 22.43], [-8.33, 2.37, 24.17], [-6.19, 1.16, 25.74], [0.0, 0.0, 27.73], [-10.35, 3.59, 6.86], [-4.14, 2.39, 8.39], [-2.07, 1.2, 10.23], [-4.14, 0.0, 11.89], [-4.14, 2.39, 13.69], [-2.07, 1.2, 15.4], [-4.14, 0.0, 17.16], [-4.14, 2.39, 18.92], [-2.07, 1.2, 20.63], [-2.07, 3.59, 22.43], [-4.18, 2.42, 24.2], [-1.93, 1.22, 26.03], [-6.35, 3.94, 27.59], [-2.07, 3.59, 6.86], [-6.21, 5.98, 8.39], [-4.14, 4.78, 10.23], [-6.21, 3.59, 11.89], [-6.21, 5.98, 13.69], [-4.14, 4.78, 15.4], [-6.21, 3.59, 17.16], [-6.21, 5.98, 18.92], [-4.14, 4.78, 20.63], [-4.14, 7.17, 22.43], [-6.23, 6.0, 24.1], [-4.23, 4.76, 25.75], [-6.31, -3.6, 27.69], [-6.21, 3.59, 6.86], [-8.28, -4.78, 8.39], [-8.28, 4.78, 10.23], [-10.36, 3.59, 11.89], [-8.28, -4.78, 13.69], [-8.28, 4.78, 15.4], [0.0, 0.0, 17.16], [-8.28, -4.78, 18.92], [-8.28, 4.78, 20.63], [-6.21, -3.59, 22.43], [-8.29, -4.78, 23.97], [-8.42, 4.9, 26.01], [-2.03, 3.58, 27.76], [-6.21, -3.59, 6.86], [-2.07, 5.98, 8.39], [-8.28, -2.39, 10.23], [-2.07, 3.59, 11.89], [-2.07, 5.98, 13.69], [-8.28, -2.39, 15.4], [-2.07, 3.59, 17.16], [-2.07, 5.98, 18.92], [-8.28, -2.39, 20.63], [-8.28, 0.0, 22.43], [-2.08, 5.95, 24.1], [-8.35, -2.52, 25.99], [-4.14, 7.14, 27.74], [-8.28, 0.0, 6.86], [-2.07, -1.2, 8.39], [-2.07, 8.37, 10.23], [-4.14, 7.17, 11.89], [-2.07, -1.2, 13.69], [-2.07, 8.37, 15.4], [-4.14, 7.17, 17.16], [-2.07, -1.2, 18.92], [-2.07, 8.37, 20.63], [0.0, 0.0, 22.43], [-2.04, -1.19, 24.09], [-2.01, 8.31, 25.73], [-3.78, -0.09, 27.58], [-3.44, 3.49, 41.18], [-4.15, -1.32, 40.4], [-0.98, -0.7, 40.39], [-3.1, 1.73, 40.39], [-8.27, -4.88, 40.19], [-2.75, -0.1, 38.99], [-1.37, 1.1, 37.76], [-4.47, 0.5, 37.76], [-8.61, -3.08, 37.76], [-3.44, 3.49, 37.67], [-8.27, -4.88, 36.43], [-6.89, -3.68, 35.17], [-1.71, 2.9, 35.17], [-7.92, -6.67, 35.17], [-2.75, -0.09, 35.17], [-3.45, 3.5, 33.9], [-4.09, -1.29, 32.63], [-1.01, -0.67, 32.56], [-3.08, 1.7, 32.63], [-8.27, -4.88, 32.52], [-2.73, -0.06, 31.33], [-1.5, 1.2, 29.89], [-4.48, 0.55, 30.17], [-8.48, -3.03, 29.93], [-3.59, 3.47, 30.23], [-5.51, -2.49, 41.18], [-8.29, 3.46, 40.4], [-5.12, 4.08, 40.39], [-5.17, -4.24, 40.39], [-4.13, 7.08, 40.19], [-6.89, 4.68, 38.99], [-5.51, 5.89, 37.76], [-6.54, -5.48, 37.76], [-2.4, -1.89, 37.76], [-5.51, -2.49, 37.67], [-4.13, 7.08, 36.43], [-2.75, 8.28, 35.17], [-3.78, -3.08, 35.17], [-3.78, 5.29, 35.17], [-6.89, 4.69, 35.17], [-5.5, -2.48, 33.9], [-8.28, 3.51, 32.62], [-5.19, 4.12, 32.62], [-5.18, -4.28, 32.56], [-4.13, 7.08, 32.51], [-6.92, 4.68, 31.32], [-5.59, 5.84, 29.93], [-6.54, -5.6, 29.87], [-2.39, -1.76, 29.92], [-5.44, -2.38, 30.23], [-9.65, 2.3, 41.18], [-2.08, 4.66, 40.4], [-7.2, -1.9, 40.39], [-9.32, 0.54, 40.39], [-6.2, 1.1, 40.19], [-8.96, -1.29, 38.99], [-7.58, -0.09, 37.76], [-2.4, 6.48, 37.76], [-6.54, 2.9, 37.76], [-9.65, 2.3, 37.67], [-6.2, 1.1, 36.43], [-4.82, 2.3, 35.17], [-7.93, 1.7, 35.17], [-5.85, -0.69, 35.17], [-8.96, -1.29, 35.17], [-9.66, 2.29, 33.9], [-2.05, 4.68, 32.56], [-7.25, -1.9, 32.63], [-9.33, 0.47, 32.61], [-6.2, 1.1, 32.65], [-8.95, -1.31, 31.31], [-7.53, -0.13, 30.15], [-2.3, 6.42, 29.88], [-6.6, 2.87, 30.13], [-9.59, 2.2, 30.21]], "largest_force_eV_per_A": 0.062}, "notes_on_the_results": {"warnings": ["Spin–orbit coupling may close or invert Ge₄As₂Te₇'s gap, so its edges may be out by a few tenths of an eV.", "The Fermi level has reached r²SCAN's own conduction band, whose carriers hold it back, so the barriers are less sure. The edges are read just behind the relaxed atoms.", "A negative barrier's size isn't reliable, since the edges were corrected after the charge had settled, and the k-mesh misses the band's extremum. It means that there is little or no barrier, and that the other is about the gap.", "The comparison with measurements had no search of the whole zone, and took every spin–orbit shift from r²SCAN, so it doesn't test how the edges of Ge₄As₂Te₇ are found here."]}, "run_times": ["structure search with the learned potential PET-MAD and D3 (166 atoms): 309 s on 16 vCPUs (AMD EPYC).", "r²SCAN+rVV10 potentials and edges of a bulk crystal in our DFT code (13 atoms): 8 s on 16 vCPUs (AMD EPYC).", "HSE06 band edges of a bulk crystal in our DFT code (13 atoms): 43 s on 16 vCPUs (AMD EPYC).", "r²SCAN+rVV10 relaxation of a slab in our DFT code, 5 runs (75 to 166 atoms): 62 to 859 s each on 16 vCPUs (AMD EPYC, Intel Xeon).", "r²SCAN+rVV10 single point of a slab in our DFT code, 2 runs (166 atoms): 385 to 390 s each on 60 vCPUs (Intel Xeon).", "r²SCAN+rVV10 single point of a slab in our DFT code, 3 runs (75 to 91 atoms): 70 to 178 s each on 16 vCPUs (AMD EPYC, Intel Xeon).", "HSE06 band edges of Ge₄As₂Te₇, at listed points and over the zone, in our DFT code (13 atoms): 103 s on 16 vCPUs (AMD EPYC).", "HSE06 band edges of Ge₄As₂Te₇ over the zone, without and with spin–orbit coupling, each started from r²SCAN, in our DFT code (13 atoms): 436 s on 16 vCPUs (Intel Xeon)."]}